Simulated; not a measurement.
{"reaction": "ScCl3 + HN(CH3)2 → Sc(N(CH3)2)Cl2 + HCl", "what": "Protolysis in the gas: the N(CH3)2 of HN(CH3)2 takes the place of Cl on Sc, and that leaves with its H.", "about": "One reaction of two uncharged molecules in the gas. The first is a precursor for atomic layer or chemical vapour deposition, a fragment of one or the product of its earlier exchanges, and the other a co-reactant, etchant, by-product or radical that it may meet. Such reactions run where doses overlap, and are only analogues of those on a surface. The reaction was listed by rule, so the same pair may react faster in another way, and its molecules may never have been made. Each is taken as a monomer, though some, such as BH3 and many of Al's, dimerise. Formulas show which atoms are joined, and no multiple bonds.", "method": {"program": "PySCF 2.15.1, in Gaussian basis sets with density fitting. Elements beyond Kr have scalar-relativistic core potentials, and lighter ones no relativity.", "search": "The learned potential OrbMol-v2 searched each molecule's shapes, conformers and spins. It sought the path from random guesses with the bonds half made, and by drawing the free molecules together, and followed each saddle down on both sides. Isomers of one complex are taken to interconvert freely.", "structures": "The lowest few forms of each molecule and the lowest path's saddles were relaxed in ωB97X-D3(BJ), in def2-TZVP with def2-SVP on C and H. So were that path's intermediates, and the reactants' complex and the deepest one where the potential binds them by over 34 kJ/mol, in one whole spin. That functional also gave the harmonic vibrations (by finite differences), the dipoles, the Mayer bond orders and the Hirshfeld charges, whose free atoms are spherical, spin-restricted Hartree–Fock ones.", "energies": "Single points on those structures in def2-TZVPD, with no counterpoise correction. ωB97M-V is the main method, and each molecule has the spin that is lowest in it. Open shells are unrestricted, and so is a singlet saddle, pair's complex or molecule with a partly filled d shell, where ωB97X-D3(BJ) finds that lower. Those states were tested for stability only in that functional, from which the others start. The d⁰ molecules of Cr, Ru and Os were tested too, unless a doubt says otherwise, but are taken as open shells only where all four functionals prefer that by 8 kJ/mol or more, since exact exchange favours it. Other singlet molecules are restricted and untested. r²SCAN has no exact exchange, and usually puts barriers too low. Spin–orbit coupling is left out, but for the levels of free O, OH and halogen atoms, which are from separate first-order PBE0 runs in our DFT code.", "CCSD(T)": "On restricted Hartree–Fock orbitals with a frozen core, in def2-TZVPP, plus MP2's change on going to def2-QZVPP. It isn't extrapolated to a complete basis. Transition metals' outer s and p shells, and the d shells of Ga to Br and In to I, are correlated in these valence bases with no counterpoise correction, which overbinds their saddles and complexes (by up to 26 kJ/mol, or 39%, in a few tests in MP2).", "thermal_terms": "Ideal gases at 1 bar, of rigid rotors with unscaled harmonic vibrations, each in one conformer. The entropy of modes under about 100 cm⁻¹ is damped by Grimme's formula. All the methods share these terms.", "rates": "Transition-state theory from the free reactants over each saddle, with Eckart's tunnelling. That is in series with their meeting, as hard spheres 5 Å across, and with the products' parting, by detailed balance with such a meeting (or for a single product, with its falling apart at kT/h). They're forward rates, in the limit of high pressure, with any complex in a steady state. An error of 10 kJ/mol changes one eightfold at 300 °C. The shared entropies' error can be tenfold too, and isn't in the spread."}, "known_errors": ["Against measurements on small molecules, ωB97M-V missed three of our five marks. Its reaction enthalpies are off by 7 kJ/mol on average (8%) in 27 cases with no transition metal, which passed, and by 20 (24%) in 14 with one, which missed. Its 16 rates of abstraction are off threefold on average, which passed. Its 12 other rates are off twentyfold, and their changes between like cases by 106%, which missed. The worst are its only two of transition metals: Ti(NMe2)4 with NH3 is ten million times too slow, for no known reason, and Fe(CO)4 with H2, which changes spin, 20,000 times too fast. Its 20 activation energies are off by 7 kJ/mol (42%), which missed. In that order CCSD(T), which lacks that Ti case, is off by 6%, 16%, elevenfold, eightfold and 21%. Four more cases have no calculated rate. Nearly all the rates are of silanes and germanes, and none is of Mo, W, Ru, Rh or Ir, nor of an exchange between centres, a silylation, an addition to an oxo or a transfer of O.", "In 47 random cases with a rate, most of them small, a separate search from other random starts gave one over ten times higher in 1 (2%), by 300,000 times, and over ten times lower in 2.", "DFT refines only the potential's lowest saddle for a stage, unless that fails. "], "molecules": {"ScCl3": {"spin": "singlet", "reacting_bonds": ["Sc–Cl 2.27 Å, order 1.09"], "charges_e": ["Sc +0.70"], "dipole_D": 0.01, "symmetry_number": 6}, "HN(CH3)2": {"spin": "singlet", "reacting_bonds": ["H–N 1.01 Å, order 0.98"], "dipole_D": 1.07, "symmetry_number": 1}, "Sc(N(CH3)2)Cl2": {"spin": "singlet", "reacting_bonds": ["Sc–N 1.93 Å, order 1.08"], "charges_e": ["Sc +0.68"], "dipole_D": 3.51, "symmetry_number": 2}, "HCl": {"spin": "singlet", "reacting_bonds": ["H–Cl 1.28 Å, order 0.99"], "dipole_D": 1.26, "symmetry_number": 1}}, "reaction_enthalpy_at_298_K_kJ_mol": {"ωB97M-V": 78.8, "PW6B95-D3(BJ)": 79.4, "PBE0-D3(BJ)": 77.9, "r²SCAN-D4": 78.3, "CCSD(T)": 76.7, "range": "2.7 kJ/mol, 3% of their mean size", "signs": "agree"}, "of_which_zero_point_kJ_mol": -13.8, "reaction_entropy_at_298_K_J_mol_K": -15.7, "ωB97M-V_reaction_free_energy_at_1_bar_kJ_mol": {"100 °C": 85.0, "200 °C": 86.8, "300 °C": 88.5, "400 °C": 90.1}, "paths": [{"whole_spin": "singlet", "tries": 64, "path": "The lowest found. A lower one may exist.", "stages": [{"no_barrier": "On the potential the free products can fall together into the reactants' complex with no barrier. ωB97X-D3(BJ) single points at 22 places on that approach, from +2 to -290 kJ/mol over those molecules in their lowest spins, show none over 4 kJ/mol, though one between two of them wouldn't show, and that functional and basis tend to bind more than ωB97M-V does."}], "lowest_complexes_found": [{"what": "the reactants' complex", "enthalpy_over_the_free_reactants_at_298_K_kJ_mol": {"ωB97M-V": -175.2, "PW6B95-D3(BJ)": -169.2, "PBE0-D3(BJ)": -173.7, "r²SCAN-D4": -172.4, "range": "6.0 kJ/mol, 3% of their mean size", "signs": "agree"}, "entropy_at_298_K_J_mol_K": -159.6, "parting": ["Sc–Cl 2.30 Å, order 1.01", "H–N 1.02 Å, order 0.94"], "forming": ["Sc–N 2.23 Å, order 0.45", "H–Cl 3.45 Å, order 0.00"], "charge_on_the_first_reactants_atoms_e": -0.34}]}], "rates": {"no_saddle": "The methods enter only by the reaction's free energy, so their agreement says nothing of the rate's error.", "°C": [100, 200, 300, 400], "log10_rate_constant_cm3_per_molecule_and_s": {"ωB97M-V": [-21.3, -18.9, -17.4, -16.3], "PW6B95-D3(BJ)": [-21.4, -19.0, -17.4, -16.3], "PBE0-D3(BJ)": [-21.2, -18.8, -17.3, -16.2], "r²SCAN-D4": [-21.2, -18.9, -17.3, -16.2], "CCSD(T)": [-21.0, -18.7, -17.2, -16.1], "range": [0.4, 0.3, 0.2, 0.2]}, "ωB97M-V_log10_chance_per_collision": [-11.9, -9.6, -8.0, -7.0], "ωB97M-V_limited_at_300_°C_by": "the products' parting, so this is only a ceiling, and the need to line up can make the real rate far lower"}, "doubts": ["Some of these results are doubtful; see the notes after them."], "notes_on_the_results": {"doubts": ["At 100 °C and 1 bar a complex's free energy in ωB97M-V is 115 kJ/mol under both the free reactants' and the products'. So once collisions have cooled it the pair can be held there, and the products may come far more slowly than this rate, which counts only free reactants."]}, "run_times": ["search over shapes, conformers and spins, with the learned potential OrbMol-v2, 4 runs (2 to 12 atoms): 10 to 25 s each on 4 vCPUs (AMD EPYC).", "ωB97X-D3(BJ) relaxations and vibrations, and single points in four functionals, in PySCF, 2 runs (4 to 12 atoms): 77 to 340 s each on 8 vCPUs (AMD EPYC).", "ωB97X-D3(BJ) relaxations and vibrations, and single points in four functionals, in PySCF, 2 runs (2 to 10 atoms): 8 to 95 s each on 4 vCPUs (AMD EPYC).", "search for a reaction's path, with the learned potential OrbMol-v2 (14 atoms): 406 s on 16 vCPUs (AMD EPYC).", "ωB97X-D3(BJ) single points along a path, in PySCF (14 atoms): 276 s on 8 vCPUs (AMD EPYC).", "ωB97X-D3(BJ) relaxation of a complex, its vibrations, and single points in four functionals, in PySCF (14 atoms): 638 s on 8 vCPUs (AMD EPYC).", "CCSD(T) in a triple-zeta basis, and MP2 in that and a quadruple-zeta one, in PySCF (4 atoms): 182 s on 8 vCPUs (AMD EPYC).", "CCSD(T) in a triple-zeta basis, and MP2 in that and a quadruple-zeta one, in PySCF, 2 runs (2 to 10 atoms): 4 to 91 s each on 4 vCPUs (AMD EPYC).", "CCSD(T) in a triple-zeta basis, and MP2 in that and a quadruple-zeta one, in PySCF (12 atoms): 1,487 s on 16 vCPUs (AMD EPYC)."]}